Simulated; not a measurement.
{"material": "Fm-3m MgO(100) on Ibam Ba₂ZnAs₂(010)", "family": "junctions of semiconductors and insulators", "design": {"substrate": "Ba2ZnAs2", "film": "MgO", "fit": 1}, "method": "One abrupt interface between two stoichiometric slabs in vacuum, at 0 K, with the film strained to the substrate. Indices are on the axes of each space group's standard setting. Each crystal was relaxed beforehand in r²SCAN+rVV10 in VASP. The learned potential PET-MAD ranked its faces and endings, and with D3 chose the arrangement, and but for magnetic metals and some other magnets set the film's thinning and inner displacements and each slab's far face, which DFT holds as they are. r²SCAN+rVV10 in our DFT code (PAW, 480 eV, dipole correction) relaxed up to 6 Å on each side of the interface, and the same atoms of each slab alone, for up to three pairs of endings. The values are those of the pair with the highest work of separation less the cost of its two cuts, which is the potential's less what the bare slabs gain in DFT. Band edges are those of the unstrained bulk crystals in HSE06, plus any spin–orbit shift from r²SCAN in VASP, lined up by the atoms' potentials in each slab's middle, and followed to the interface along any field there.", "check_against_measurements": {"summary": "The valence offsets were compared with published measurements on 103 pairs, whatever face was measured, and the conduction offsets on 40, many of them derived from measured gaps. They were 0.91 and 0.93 eV off (root mean square). Half of the valence offsets were within 0.38 eV, but 19 missed by over 1 eV, and the worst by 3.9 eV. Sorted afterwards, those with a face that is said to be made neutral by a partly filled plane, or with a warning of a field, did no better than predicting no change, and those with a gap of over 6 eV were about 1.2 eV off. The work and the dipole are unchecked. About a fifth of the library was added after this comparison: most of its magnets, ordered alloys and semimetals, every crystal of over 24 atoms, and those with Pr, Nd or a noble gas.", "properties": {"valence offset": {"bar": "missed, with a mean error in a change of 0.92 eV, against a bar of 0.35 and 1.76 for predicting no change", "least_change_taken_as_resolved": "0.95 eV"}, "conduction offset": {"bar": "missed, with a mean error in a change of 0.70 eV, against a bar of 0.35 and 1.42 for predicting no change", "least_change_taken_as_resolved": "0.95 eV"}}}, "known_limit": "Our DFT code often warns that a k-mesh, which is shifted off Γ, lacks the crystal's symmetry. For 107 bulk crystals with that warning, the HSE06 gaps were within 0.1 eV of VASP's. Its effect on the slabs is untested.", "warnings": ["Nothing tests how far the two crystals would react in time, or whether this interface could be grown. Other faces, endings or oxygen contents can give very different values."], "substrate": {"formula": "Ba2ZnAs2", "space_group": "Ibam", "lattice_lengths_A": [6.881, 13.437, 6.543], "face": "(010)", "cells_in_the_ending": 1, "outer_planes_before_relaxing": "Ba₂, As₂ at 0.4 Å, Zn₂ at 1.9 Å", "on_the_relaxed_bare_face": "each element's outermost atom lies at a depth of 0.0 Å for Ba, 0.4 Å for As and 1.9 Å for Zn", "hse06_gap_eV": 1.12, "r2scan_rvv10_gap_without_spin_orbit_coupling_eV": 0.87, "spin_orbit_coupling_included": true, "bare_ionisation_energy_eV": 2.95, "bare_electron_affinity_eV": 1.84}, "film": {"formula": "MgO", "space_group": "Fm-3m", "lattice_lengths_A": [4.185, 4.185, 4.185], "face": "(100)", "cells_in_the_ending": 1, "outer_planes_before_relaxing": "MgO, MgO at 2.1 Å", "on_the_relaxed_bare_face": "each element's outermost atom lies at a depth of 0.0 Å for O and 0.0 Å for Mg", "note": "The lattice lengths are the unstrained crystal's, and the bare levels the strained film's.", "hse06_gap_eV": 6.69, "r2scan_rvv10_gap_without_spin_orbit_coupling_eV": 5.78, "spin_orbit_coupling_included": false, "bare_ionisation_energy_eV": 6.35, "bare_electron_affinity_eV": -0.34}, "fit": "5 cells of MgO(100) on 1 of Ba₂ZnAs₂(010), with [031] along [001], in 45.0 Å² and 130 atoms; the film is strained by +4.0% and −1.1% in the plane and −0.5% along its normal", "values": {"valence_offset_eV": -3.31, "conduction_offset_eV": 2.27, "work_of_separation_J_per_m2": 0.5, "shortest_distance_across_A": 2.98, "interface_dipole_eV": 0.09, "alignment": "straddling (type I), with the lower conduction edge in Ba₂ZnAs₂ and the higher valence edge in Ba₂ZnAs₂"}, "standard_errors": {}, "definitions": {"valence_offset_eV": "The film's valence edge less the substrate's.", "conduction_offset_eV": "The film's conduction edge less the substrate's.", "work_of_separation_J_per_m2": "The energy to part the interface into two relaxed slabs, with the film still strained.", "shortest_distance_across_A": "The shortest distance between an atom of the substrate and one of the film.", "interface_dipole_eV": "How far joining raises the film's levels against the substrate's, from where a common vacuum level puts them."}, "search": ["the learned potential PET-MAD, with D3's dispersion, relaxed 32 placings, and has a work of separation of 0.51 J/m² for this one", "Ba₂ZnAs₂ ends, before relaxing and in one cell of its face, in Ba₂, As₂ at 0.4 Å, Zn₂ at 1.9 Å", "MgO ends, before relaxing and in one cell of its face, in MgO, MgO at 2.1 Å"], "other_endings": [], "bonding": "shortest distance across 2.98 Å (O–Ba, the film's atom first); contacts within 1.17 times their covalent radii and 0.7 Å of both atoms' shortest: O–Ba 4.4 per nm² at 2.98 Å, Mg–Ba 8.9 per nm² at 3.22–3.66 Å", "structure": {"cell_A": [[6.543, 0.0, 0.0], [0.0, 6.881, 0.0], [0.0, 0.0, 57.6]], "symbols": "Ba Ba As As Zn Zn As As Ba Ba Ba Ba As As Zn Zn As As Ba Ba Ba Ba As As Zn Zn As As Ba Ba Ba Ba As As Zn Zn As As Ba Ba Mg O Mg O Mg O Mg O Mg O Mg O Mg O Mg O Mg O Mg O Mg O Mg O Mg O Mg O Mg O Mg O Mg O Mg O Mg O Mg O Mg O Mg O Mg O Mg O Mg O Mg O Mg O Mg O Mg O Mg O Mg O Mg O Mg O Mg O Mg O Mg O Mg O Mg O Mg O Mg O Mg O Mg O Mg O Mg O Mg O", "substrate_atoms": 40, "positions_from_the_learned_potential_A": [[6.54, 5.43, 7.15], [3.27, 1.46, 7.15], [3.27, 4.83, 7.6], [6.54, 2.06, 7.6], [1.64, 3.45, 9.04], [4.91, 3.45, 9.04], [3.27, 2.05, 10.43], [6.54, 4.84, 10.43], [6.54, 1.34, 10.89], [3.27, 5.55, 10.89], [3.27, 2.1, 13.83], [0.0, 4.78, 13.83], [6.54, 1.39, 14.26], [3.27, 5.5, 14.26], [4.91, 6.88, 15.7], [1.64, 6.88, 15.7], [0.0, 5.5, 17.15], [3.27, 1.39, 17.15], [3.27, 4.78, 17.57], [6.54, 2.1, 17.57], [0.0, 5.54, 20.55], [3.27, 1.34, 20.55], [3.27, 4.83, 20.97], [6.54, 2.06, 20.97], [1.64, 3.44, 22.42], [4.91, 3.44, 22.42], [3.27, 2.06, 23.86], [0.0, 4.83, 23.86], [6.54, 1.34, 24.29], [3.27, 5.54, 24.29], [3.28, 2.08, 27.25], [6.54, 4.78, 27.24], [6.54, 1.39, 27.68], [3.28, 5.48, 27.68], [4.91, 6.87, 29.13], [1.64, 6.87, 29.07], [0.03, 5.53, 30.57], [3.25, 1.33, 30.57], [3.23, 4.8, 30.88], [0.05, 2.06, 30.88], [2.96, 0.68, 50.43], [2.3, 5.5, 50.45], [2.3, 5.5, 48.36], [2.96, 0.68, 48.34], [1.65, 3.44, 46.28], [2.3, 5.5, 46.26], [2.31, 5.5, 44.2], [4.27, 4.81, 44.2], [2.96, 0.69, 42.12], [2.31, 5.5, 42.12], [2.31, 5.5, 40.03], [0.34, 6.19, 40.03], [2.96, 0.68, 37.95], [2.3, 5.51, 37.96], [2.29, 5.55, 35.84], [2.95, 0.69, 35.86], [2.98, 0.73, 33.51], [2.34, 5.45, 33.67], [4.26, 4.81, 50.43], [3.61, 2.75, 50.45], [3.61, 2.75, 48.36], [4.26, 4.81, 48.34], [2.96, 0.68, 46.28], [3.61, 2.75, 46.26], [3.61, 2.75, 44.2], [5.58, 2.06, 44.2], [4.27, 4.81, 42.12], [3.61, 2.75, 42.12], [3.61, 2.75, 40.03], [1.65, 3.44, 40.03], [4.26, 4.82, 37.96], [3.61, 2.75, 37.97], [3.59, 2.72, 35.9], [4.26, 4.82, 35.92], [4.31, 4.82, 33.93], [3.62, 2.8, 33.82], [0.34, 6.19, 50.43], [6.23, 4.12, 50.45], [6.23, 4.13, 48.36], [0.34, 6.19, 48.34], [5.57, 2.06, 46.28], [6.23, 4.13, 46.26], [6.23, 4.13, 44.2], [1.65, 3.44, 44.2], [0.34, 6.19, 42.12], [6.23, 4.13, 42.12], [6.23, 4.13, 40.03], [4.27, 4.81, 40.03], [0.34, 6.19, 37.95], [6.23, 4.13, 37.97], [6.25, 4.15, 35.9], [0.35, 6.19, 35.86], [0.31, 6.14, 33.52], [6.22, 4.07, 33.82], [1.65, 3.44, 50.43], [0.99, 1.37, 50.45], [0.99, 1.37, 48.36], [1.65, 3.44, 48.34], [0.34, 6.19, 46.28], [0.99, 1.37, 46.26], [1.0, 1.37, 44.2], [2.96, 0.69, 44.2], [1.65, 3.44, 42.12], [1.0, 1.37, 42.12], [1.0, 1.37, 40.03], [5.58, 2.06, 40.03], [1.65, 3.44, 37.95], [1.0, 1.37, 37.96], [1.0, 1.33, 35.84], [1.65, 3.44, 35.9], [1.65, 3.44, 33.88], [0.95, 1.42, 33.67], [5.57, 2.06, 50.43], [4.92, 6.88, 50.45], [4.92, 6.88, 48.36], [5.57, 2.06, 48.34], [4.27, 4.81, 46.28], [4.92, 6.88, 46.26], [4.92, 6.88, 44.2], [0.34, 6.19, 44.2], [5.58, 2.06, 42.12], [4.92, 6.88, 42.12], [4.92, 6.88, 40.03], [2.96, 0.69, 40.03], [5.58, 2.06, 37.96], [4.92, 6.88, 37.96], [4.92, 6.88, 35.86], [5.58, 2.05, 35.92], [5.53, 2.05, 33.93], [4.92, 6.88, 33.8]], "relaxed_positions_A": [[6.54, 5.43, 7.15], [3.27, 1.46, 7.15], [3.27, 4.83, 7.6], [6.54, 2.06, 7.6], [1.64, 3.45, 9.04], [4.91, 3.45, 9.04], [3.27, 2.05, 10.43], [6.54, 4.84, 10.43], [6.54, 1.34, 10.89], [3.27, 5.55, 10.89], [3.27, 2.1, 13.83], [0.0, 4.78, 13.83], [6.54, 1.39, 14.26], [3.27, 5.5, 14.26], [4.91, 6.88, 15.7], [1.64, 6.88, 15.7], [0.0, 5.5, 17.15], [3.27, 1.39, 17.15], [3.27, 4.78, 17.57], [6.54, 2.1, 17.57], [0.0, 5.54, 20.55], [3.27, 1.34, 20.55], [3.27, 4.83, 20.97], [6.54, 2.06, 20.97], [1.64, 3.44, 22.42], [4.91, 3.44, 22.42], [3.27, 2.06, 23.86], [0.0, 4.83, 23.86], [6.54, 1.34, 24.29], [3.27, 5.54, 24.29], [3.28, 2.09, 27.26], [6.55, 4.78, 27.26], [6.54, 1.39, 27.66], [3.28, 5.48, 27.66], [4.91, 6.88, 29.11], [1.64, 6.88, 29.08], [0.02, 5.52, 30.57], [3.26, 1.35, 30.57], [3.23, 4.84, 30.92], [0.05, 2.03, 30.92], [2.95, 0.68, 50.47], [2.3, 5.5, 50.49], [2.3, 5.5, 48.4], [2.95, 0.68, 48.38], [1.64, 3.44, 46.32], [2.3, 5.5, 46.3], [2.3, 5.5, 44.23], [4.26, 4.81, 44.23], [2.96, 0.68, 42.15], [2.3, 5.5, 42.15], [2.3, 5.5, 40.07], [0.34, 6.19, 40.07], [2.95, 0.68, 37.98], [2.3, 5.51, 37.98], [2.29, 5.54, 35.87], [2.95, 0.69, 35.87], [2.98, 0.73, 33.6], [2.34, 5.45, 33.69], [4.26, 4.81, 50.47], [3.61, 2.75, 50.49], [3.61, 2.75, 48.4], [4.26, 4.81, 48.38], [2.95, 0.68, 46.32], [3.61, 2.75, 46.3], [3.61, 2.75, 44.23], [5.57, 2.06, 44.23], [4.26, 4.81, 42.15], [3.61, 2.75, 42.15], [3.61, 2.75, 40.07], [1.65, 3.44, 40.07], [4.26, 4.82, 37.99], [3.61, 2.74, 37.99], [3.59, 2.73, 35.92], [4.26, 4.82, 35.94], [4.31, 4.82, 33.95], [3.62, 2.81, 33.83], [0.34, 6.19, 50.47], [6.22, 4.12, 50.49], [6.22, 4.13, 48.4], [0.33, 6.19, 48.38], [5.57, 2.06, 46.32], [6.22, 4.12, 46.3], [6.23, 4.13, 44.23], [1.65, 3.44, 44.23], [0.34, 6.19, 42.15], [6.23, 4.13, 42.15], [6.23, 4.13, 40.07], [4.26, 4.81, 40.07], [0.34, 6.19, 37.98], [6.23, 4.13, 37.99], [6.24, 4.14, 35.92], [0.35, 6.19, 35.87], [0.32, 6.14, 33.6], [6.22, 4.07, 33.83], [1.64, 3.44, 50.47], [0.99, 1.37, 50.49], [0.99, 1.37, 48.4], [1.64, 3.44, 48.38], [0.34, 6.19, 46.32], [0.99, 1.37, 46.3], [0.99, 1.37, 44.23], [2.96, 0.68, 44.23], [1.65, 3.44, 42.15], [0.99, 1.37, 42.15], [0.99, 1.37, 40.07], [5.57, 2.06, 40.07], [1.65, 3.44, 37.99], [1.0, 1.37, 37.98], [1.0, 1.33, 35.87], [1.65, 3.44, 35.92], [1.65, 3.44, 33.9], [0.96, 1.42, 33.69], [5.57, 2.06, 50.47], [4.92, 6.88, 50.49], [4.92, 6.88, 48.4], [5.57, 2.06, 48.38], [4.26, 4.81, 46.32], [4.92, 6.88, 46.3], [4.92, 6.88, 44.23], [0.34, 6.19, 44.23], [5.57, 2.06, 42.15], [4.92, 6.88, 42.15], [4.92, 6.88, 40.07], [2.96, 0.68, 40.07], [5.58, 2.06, 37.99], [4.92, 6.88, 37.98], [4.92, 6.88, 35.89], [5.58, 2.05, 35.94], [5.53, 2.06, 33.96], [4.92, 6.88, 33.82]], "largest_force_eV_per_A": 0.009}, "run_times": ["structure search with the learned potential PET-MAD and D3 (130 atoms): 142 s on 16 vCPUs (AMD EPYC).", "r²SCAN+rVV10 potentials and edges of a bulk crystal in our DFT code, 2 runs (2 to 10 atoms): 6 to 11 s each on 16 vCPUs (AMD EPYC, Intel Xeon).", "HSE06 band edges of a bulk crystal in our DFT code, 2 runs (2 to 10 atoms): 4 to 13 s each on 16 vCPUs (AMD EPYC).", "r²SCAN+rVV10 relaxation of a slab in our DFT code, 3 runs (40 to 130 atoms): 44 to 309 s each on 16 vCPUs (AMD EPYC).", "r²SCAN+rVV10 single point of a slab in our DFT code, 3 runs (40 to 130 atoms): 40 to 181 s each on 16 vCPUs (AMD EPYC, Intel Xeon)."]}